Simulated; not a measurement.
{"formula": "Al2MoO4(SeO3)2", "space_group": "Pnma", "property": "band gap", "method": {"name": "HSE06, without phonons or spin–orbit coupling, but for the values that name the coupling", "program": "dft"}, "values": {"band_gap_eV": 5.0, "gap_type": "direct", "valence_top_at": "Γ", "conduction_bottom_at": "Γ", "least_direct_gap_eV": 5.0, "band_gap_with_spin_orbit_eV": 5.0}, "structure": {"cell": {"a": 8.691, "b": 5.835, "c": 14.863}, "sites": [["Al", "8d", 0.0089, 0.0062, 0.1493], ["Mo", "4c", 0.3358, 0.25, 0.1638], ["Se", "4c", 0.2768, 0.25, 0.4904], ["Se", "4c", 0.3042, 0.25, 0.8091], ["O", "4c", 0.1012, 0.25, 0.7986], ["O", "4c", 0.1314, 0.25, 0.1097], ["O", "4c", 0.3999, 0.25, 0.5852], ["O", "4c", 0.4173, 0.25, 0.2816], ["O", "8d", 0.0797, 0.5199, 0.6141], ["O", "8d", 0.1491, 0.5244, 0.9347], ["O", "8d", 0.1632, 0.5239, 0.2393]], "relaxed_in": "r²SCAN", "starting_structure": "a guess, made by putting other elements into another crystal's structure, and relaxing or resizing it with learned potentials"}, "ground_state": {"method": "r²SCAN", "program": "dft", "energy_above_hull_meV_per_atom": 0, "band_gap_eV": 3.98, "magnetic_order": "none"}, "notes_on_the_results": {"notes": ["Spin–orbit coupling doesn't change the gap in r²SCAN on this structure, and so is taken not to change HSE06's."], "on_the_method": {"known_error": "In our tests on 35 oxides of early transition metals to which it gave over 4 eV, HSE06's gap was always wider than the measured one, mostly an edge of absorption, by 1.0 eV on average."}}, "run_times": {"this_property": ["HSE06 single point with band energies (60 atoms, 8 k-points, bands at 6 k-points): 53 s on 32 vCPUs (Intel Xeon).", "r²SCAN+SOC single point with band energies (60 atoms, 12 k-points, with a search for the band edges over many further k-points): 44 s on 16 vCPUs (AMD EPYC).", "Together these used 40 vCPU-minutes.", "Of these, the runs added for a study of the band edges with spin–orbit coupling (methods run: r²SCAN+SOC) used 12 vCPU-minutes.", "A calculation may also rest on runs that weren't added for it."]}}